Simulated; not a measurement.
{"material": "P-3m1 CaMg₂As₂(0001) on R-3m YOF(0001)", "family": "junctions of semiconductors and insulators", "design": {"substrate": "YOF", "film": "CaMg2As2", "fit": 1}, "method": "One abrupt interface between two stoichiometric slabs in vacuum, at 0 K, with the film strained to the substrate. Indices are on the axes of each space group's standard setting. Each crystal was relaxed beforehand in r²SCAN+rVV10 in VASP. The learned potential PET-MAD ranked its faces and endings, and with D3 chose the arrangement, and but for magnetic metals and some other magnets set the film's thinning and inner displacements and each slab's far face, which DFT holds as they are. r²SCAN+rVV10 in our DFT code (PAW, 480 eV, dipole correction) relaxed up to 6 Å on each side of the interface, and the same atoms of each slab alone, for up to three pairs of endings. The values are those of the pair with the highest work of separation less the cost of its two cuts, which is the potential's less what the bare slabs gain in DFT. Band edges are those of the unstrained bulk crystals in HSE06, plus any spin–orbit shift from r²SCAN in VASP, lined up by the atoms' potentials in each slab's middle, and followed to the interface along any field there.", "check_against_measurements": {"summary": "The valence offsets were compared with published measurements on 103 pairs, whatever face was measured, and the conduction offsets on 40, many of them derived from measured gaps. They were 0.91 and 0.93 eV off (root mean square). Half of the valence offsets were within 0.38 eV, but 19 missed by over 1 eV, and the worst by 3.9 eV. Sorted afterwards, those with a face that is said to be made neutral by a partly filled plane, or with a warning of a field, did no better than predicting no change, and those with a gap of over 6 eV were about 1.2 eV off. The work and the dipole are unchecked. About a fifth of the library was added after this comparison: most of its magnets, ordered alloys and semimetals, every crystal of over 24 atoms, and those with Pr, Nd or a noble gas.", "properties": {"valence offset": {"bar": "missed, with a mean error in a change of 0.92 eV, against a bar of 0.35 and 1.76 for predicting no change", "least_change_taken_as_resolved": "0.95 eV"}, "conduction offset": {"bar": "missed, with a mean error in a change of 0.70 eV, against a bar of 0.35 and 1.42 for predicting no change", "least_change_taken_as_resolved": "0.95 eV"}}}, "known_limit": "Our DFT code often warns that a k-mesh, which is shifted off Γ, lacks the crystal's symmetry. For 107 bulk crystals with that warning, the HSE06 gaps were within 0.1 eV of VASP's. Its effect on the slabs is untested.", "warnings": ["Nothing tests how far the two crystals would react in time, or whether this interface could be grown. Other faces, endings or oxygen contents can give very different values."], "substrate": {"formula": "YOF", "space_group": "R-3m", "lattice_lengths_A": [3.786, 3.786, 18.832], "face": "(0001)", "cells_in_the_ending": 1, "outer_planes_before_relaxing": "F, Y at 1.0 Å, O at 1.6 Å", "on_the_relaxed_bare_face": "each element's outermost atom lies at a depth of 0.0 Å for F, 1.1 Å for Y and 1.6 Å for O", "hse06_gap_eV": 6.66, "r2scan_rvv10_gap_without_spin_orbit_coupling_eV": 5.47, "spin_orbit_coupling_included": true, "bare_ionisation_energy_eV": 7.53, "bare_electron_affinity_eV": 0.87}, "film": {"formula": "CaMg2As2", "space_group": "P-3m1", "lattice_lengths_A": [4.335, 4.335, 7.099], "face": "(0001)", "cells_in_the_ending": 1, "outer_planes_before_relaxing": "Mg, As at 0.8 Å, Ca at 2.6 Å", "on_the_relaxed_bare_face": "each element's outermost atom lies at a depth of 0.0 Å for Mg, 0.6 Å for As and 2.4 Å for Ca", "note": "The lattice lengths are the unstrained crystal's, and the bare levels the strained film's.", "hse06_gap_eV": 1.84, "r2scan_rvv10_gap_without_spin_orbit_coupling_eV": 1.64, "spin_orbit_coupling_included": true, "bare_ionisation_energy_eV": 4.03, "bare_electron_affinity_eV": 2.19}, "fit": "3 cells of CaMg₂As₂(0001) on 4 of YOF(0001), with [01-10] along [1-210], in 49.7 Å² and 117 atoms; the film is strained by +0.8% and +0.8% in the plane and −0.4% along its normal", "values": {"valence_offset_eV": 4.63, "conduction_offset_eV": -0.18, "work_of_separation_J_per_m2": 0.46, "shortest_distance_across_A": 2.1, "interface_dipole_eV": 1.13, "alignment": "straddling (type I), with the lower conduction edge in CaMg₂As₂ and the higher valence edge in CaMg₂As₂"}, "standard_errors": {}, "definitions": {"valence_offset_eV": "The film's valence edge less the substrate's.", "conduction_offset_eV": "The film's conduction edge less the substrate's.", "work_of_separation_J_per_m2": "The energy to part the interface into two relaxed slabs, with the film still strained.", "shortest_distance_across_A": "The shortest distance between an atom of the substrate and one of the film.", "interface_dipole_eV": "How far joining raises the film's levels against the substrate's, from where a common vacuum level puts them."}, "search": ["the learned potential PET-MAD, with D3's dispersion, relaxed 32 placings, and has a work of separation of 0.76 J/m² for this one", "YOF ends, before relaxing and in one cell of its face, in F, Y at 1.0 Å, O at 1.6 Å", "CaMg₂As₂ ends, before relaxing and in one cell of its face, in Mg, As at 0.8 Å, Ca at 2.6 Å"], "other_endings": [], "bonding": "shortest distance across 2.10 Å (Mg–F, the film's atom first); contacts within 1.17 times their covalent radii and 0.7 Å of both atoms' shortest: Mg–F 6.0 per nm² at 2.10 Å", "structure": {"cell_A": [[7.572, 0.0, 0.0], [-3.786, 6.558, 0.0], [0.0, 0.0, 51.84]], "symbols": "F Y O O Y F F Y O O Y F F Y O O Y F F Y O O Y F F Y O O Y F F Y O O Y F F Y O O Y F F Y O O Y F F Y O O Y F F Y O O Y F F Y O O Y F F Y O O Y F Mg As Ca As Mg Mg As Ca As Mg Mg As Ca As Mg Mg As Ca As Mg Mg As Ca As Mg Mg As Ca As Mg Mg As Ca As Mg Mg As Ca As Mg Mg As Ca As Mg", "substrate_atoms": 72, "positions_from_the_learned_potential_A": [[1.9, 1.1, 6.56], [0.0, 2.19, 7.62], [0.0, 0.0, 8.19], [0.0, 2.19, 9.88], [5.68, 3.28, 10.44], [1.89, 1.09, 11.5], [1.89, 3.28, 12.86], [1.89, 1.09, 13.9], [0.0, 2.19, 14.46], [1.89, 1.09, 16.18], [0.0, 2.19, 16.73], [0.0, 0.0, 17.78], [-0.0, 2.19, 19.19], [5.66, 3.27, 20.16], [1.91, 1.13, 20.78], [1.89, 3.37, 22.46], [1.87, 1.16, 23.0], [-0.0, 2.19, 24.0], [0.0, 4.38, 6.56], [-1.89, 5.46, 7.62], [-1.89, 3.28, 8.19], [-1.89, 5.47, 9.88], [7.57, 0.0, 10.44], [0.0, 4.37, 11.5], [-0.0, 6.56, 12.86], [0.0, 4.37, 13.9], [-1.89, 5.46, 14.46], [-0.0, 4.37, 16.18], [-1.89, 5.46, 16.73], [-1.89, 3.28, 17.78], [-1.89, 5.48, 19.18], [-3.77, 6.55, 20.16], [-0.04, 4.38, 20.78], [3.78, 0.0, 22.59], [-0.05, 4.33, 22.99], [-1.78, 5.01, 24.37], [5.68, 1.1, 6.56], [3.79, 2.19, 7.62], [3.79, 0.0, 8.19], [3.79, 2.19, 9.88], [1.89, 3.28, 10.44], [5.68, 1.09, 11.5], [5.68, 3.28, 12.86], [5.68, 1.09, 13.9], [3.79, 2.19, 14.46], [5.68, 1.09, 16.18], [3.79, 2.19, 16.73], [3.79, 0.0, 17.78], [3.79, 2.18, 19.19], [1.89, 3.3, 20.16], [5.69, 1.06, 20.78], [5.61, 3.24, 22.46], [5.74, 1.08, 22.99], [3.33, 2.31, 24.37], [3.79, 4.38, 6.56], [1.89, 5.46, 7.62], [1.89, 3.28, 8.19], [1.89, 5.47, 9.88], [3.79, 0.0, 10.44], [3.79, 4.37, 11.5], [3.79, 6.56, 12.86], [3.79, 4.37, 13.9], [1.89, 5.46, 14.46], [3.79, 4.37, 16.18], [1.89, 5.46, 16.73], [1.89, 3.28, 17.78], [1.88, 5.47, 19.18], [3.78, 0.0, 20.19], [3.78, 4.37, 20.75], [-3.71, 6.52, 22.46], [3.78, 4.38, 23.0], [2.23, 5.81, 24.37], [5.04, 2.2, 45.28], [6.31, 0.02, 44.68], [0.0, 2.2, 42.86], [5.05, 2.2, 41.12], [6.31, 0.02, 40.31], [5.05, 2.2, 38.41], [6.31, 0.02, 37.6], [0.0, 2.2, 35.83], [5.05, 2.2, 34.05], [6.31, 0.02, 33.24], [5.05, 2.2, 31.34], [6.31, 0.01, 30.57], [0.01, 2.2, 28.76], [5.13, 2.17, 27.07], [2.51, 6.44, 26.3], [1.26, 4.39, 45.28], [2.52, 2.2, 44.68], [3.79, 4.39, 42.86], [1.26, 4.39, 41.12], [2.53, 2.2, 40.31], [1.26, 4.39, 38.41], [2.53, 2.2, 37.6], [3.79, 4.39, 35.83], [1.26, 4.39, 34.05], [2.53, 2.2, 33.24], [1.26, 4.39, 31.34], [2.53, 2.2, 30.57], [3.79, 4.39, 28.79], [1.2, 4.34, 27.07], [2.65, 2.25, 26.3], [1.26, 0.02, 45.28], [-1.26, 4.39, 44.68], [3.79, 0.02, 42.86], [1.26, 0.01, 41.12], [-1.26, 4.39, 40.31], [1.26, 0.02, 38.41], [-1.26, 4.39, 37.6], [3.79, 0.02, 35.83], [1.26, 0.02, 34.05], [-1.26, 4.39, 33.24], [1.26, 0.02, 31.34], [-1.26, 4.39, 30.57], [3.79, 0.02, 28.76], [1.26, 0.1, 27.07], [-1.36, 4.47, 26.3]], "relaxed_positions_A": [[1.9, 1.1, 6.56], [0.0, 2.19, 7.62], [0.0, 0.0, 8.19], [0.0, 2.19, 9.88], [5.68, 3.28, 10.44], [1.89, 1.09, 11.5], [1.89, 3.28, 12.86], [1.89, 1.09, 13.9], [0.0, 2.19, 14.46], [1.89, 1.09, 16.18], [0.0, 2.19, 16.73], [0.0, 0.0, 17.78], [0.0, 2.19, 19.15], [5.66, 3.27, 20.18], [1.91, 1.12, 20.77], [1.89, 3.36, 22.43], [1.86, 1.13, 23.02], [-0.0, 2.19, 23.9], [0.0, 4.38, 6.56], [-1.89, 5.46, 7.62], [-1.89, 3.28, 8.19], [-1.89, 5.47, 9.88], [7.57, 0.0, 10.44], [0.0, 4.37, 11.5], [0.0, 6.56, 12.86], [0.0, 4.37, 13.9], [-1.89, 5.46, 14.46], [0.0, 4.37, 16.18], [-1.89, 5.46, 16.73], [-1.89, 3.28, 17.78], [-1.89, 5.48, 19.14], [-3.77, 6.55, 20.18], [-0.03, 4.38, 20.76], [3.79, 0.0, 22.54], [-0.02, 4.33, 23.02], [-1.79, 5.05, 24.25], [5.68, 1.1, 6.56], [3.79, 2.19, 7.62], [3.79, 0.0, 8.19], [3.79, 2.19, 9.88], [1.89, 3.28, 10.44], [5.68, 1.09, 11.5], [5.68, 3.28, 12.86], [5.68, 1.09, 13.9], [3.79, 2.19, 14.46], [5.68, 1.09, 16.18], [3.79, 2.19, 16.73], [3.79, 0.0, 17.78], [3.79, 2.17, 19.14], [1.89, 3.3, 20.18], [5.69, 1.07, 20.76], [5.61, 3.24, 22.42], [5.72, 1.1, 23.02], [3.38, 2.31, 24.24], [3.79, 4.38, 6.56], [1.89, 5.46, 7.62], [1.89, 3.28, 8.19], [1.89, 5.47, 9.88], [3.79, 0.0, 10.44], [3.79, 4.37, 11.5], [3.79, 6.56, 12.86], [3.79, 4.37, 13.9], [1.89, 5.46, 14.46], [3.79, 4.37, 16.18], [1.89, 5.46, 16.73], [1.89, 3.28, 17.78], [1.88, 5.47, 19.14], [3.79, 0.0, 20.22], [3.79, 4.37, 20.73], [-3.72, 6.52, 22.42], [3.79, 4.37, 23.03], [2.21, 5.77, 24.25], [5.05, 2.19, 45.2], [6.31, 0.01, 44.6], [0.0, 2.2, 42.78], [5.05, 2.19, 41.04], [6.31, 0.01, 40.23], [5.05, 2.19, 38.33], [6.31, 0.01, 37.52], [0.0, 2.19, 35.75], [5.05, 2.19, 33.97], [6.31, 0.01, 33.16], [5.05, 2.19, 31.26], [6.31, 0.0, 30.44], [0.0, 2.19, 28.68], [5.15, 2.16, 26.86], [2.51, 6.42, 26.22], [1.26, 4.38, 45.2], [2.52, 2.19, 44.6], [3.79, 4.38, 42.78], [1.26, 4.38, 41.04], [2.53, 2.19, 40.23], [1.27, 4.38, 38.33], [2.53, 2.19, 37.52], [3.79, 4.38, 35.75], [1.26, 4.38, 33.97], [2.53, 2.19, 33.16], [1.27, 4.38, 31.26], [2.53, 2.2, 30.44], [3.79, 4.38, 28.71], [1.18, 4.31, 26.86], [2.66, 2.24, 26.22], [1.26, 0.01, 45.2], [-1.26, 4.38, 44.6], [3.79, 0.01, 42.78], [1.26, 0.01, 41.04], [-1.26, 4.38, 40.23], [1.27, 0.01, 38.33], [-1.26, 4.38, 37.52], [3.79, 0.01, 35.75], [1.26, 0.01, 33.97], [-1.26, 4.38, 33.16], [1.27, 0.01, 31.26], [-1.26, 4.38, 30.44], [3.79, 0.01, 28.67], [1.25, 0.12, 26.86], [-1.37, 4.47, 26.22]], "largest_force_eV_per_A": 0.018}, "run_times": ["structure search with the learned potential PET-MAD and D3 (117 atoms): 247 s on 16 vCPUs (AMD EPYC).", "r²SCAN+rVV10 potentials and edges of a bulk crystal in our DFT code, 2 runs (5 to 6 atoms): 8 to 11 s each on 16 vCPUs (AMD EPYC).", "HSE06 band edges of a bulk crystal in our DFT code, 2 runs (5 to 6 atoms): 8 to 9 s each on 16 vCPUs (AMD EPYC).", "r²SCAN+rVV10 relaxation of a slab in our DFT code, 3 runs (45 to 117 atoms): 42 to 1,195 s each on 16 vCPUs (AMD EPYC, Intel Xeon).", "r²SCAN+rVV10 single point of a slab in our DFT code, 3 runs (45 to 117 atoms): 22 to 138 s each on 16 vCPUs (AMD EPYC)."]}